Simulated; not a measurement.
{"property": "nucleation of a metal on a surface: a small cluster, flat against heaped", "metal": "Ti", "atoms": 5, "substrate": "graphene", "series": ["Ti clusters on graphene, by the number of atoms", "Clusters of 5 atoms on graphene, by the metal", "Clusters of 5 Ti atoms, by the substrate"], "slab": "It's one free-standing layer. Its cell has 50 atoms.", "method": "Plane-wave PAW DFT in our DFT code, with a dipole correction, a 4×4 k-mesh and 0.05 eV of Gaussian smearing, from which the energies are extrapolated to none. r²SCAN+rVV10 (cutoff 450 eV) chose the structures. PBEsol (420 eV) and rev-vdW-DF2 (420 eV) relaxed those again wherever they give a value, with no wider search. Each of these has its own lattice constant. In our DFT code each final energy had a search for lower electronic states with collinear spins, which doesn't try every magnetic order. There is no spin–orbit, zero-point or thermal term, and no vibrations were calculated. The free atom is in each method's lowest state, which needn't be the real atom's.", "search": "The learned potentials PET-MAD-S v1.6.0 and PET-OMat-S v1.0.0 (with D3) and a third one relaxed 470 random, grown and altered starts, and any that split or came within 4.3 Å of its periodic image was dropped. r²SCAN+rVV10 at 450 eV on a 2×2 k-mesh shifted off Γ began to relax 23 of their low structures, and went on with 7, of which 2 had the full settings. A potential also chose some of the relaxations' steps, but every structure here ends on DFT's own forces (at most 0.06 eV/Å, or 0.08 in the other relaxed methods).", "definitions": "A cluster is heaped if an atom sits on top of others, or stands over 1.2 Å above one and clearly further from the slab, so an upright one counts. Any other is called flat, and can be tilted, puckered or even three-dimensional. Either may be a saddle. One under which a bond of the slab has parted counts apart, as reacted. Reactions, alloying and defects weren't searched for. But for their difference, the energies are of the lower of flat and heaped, and a positive binding is a gain.", "known_errors": "This method missed our own marks against measurements. In r²SCAN+rVV10, dimers' binding on metals had a median error of 47% (0.09 eV; always guessing the measured median gives 34%), too strong in 6 of 14, with the right sign in 10 of 11 changes over 0.1 eV. Lone atoms' binding, nearly all on metals, had a median error of 26% (0.53 eV; always guessing the measured median gives 15%), too strong in 21 of 26, with the right sign in 48 of 62 changes over 0.1 eV. Whether the flat cluster of six is the lower gave the observed wetting in 50 of 59 pairs, and wrongly said 'wets' in 9 and 'does not wet' in 0, while guessing that metals alone are wetted gets 50. No nitride, silica or passivated face was among these. A search of twice the effort from another seed, on 25 random pairs of this sort, ended over 0.1 eV lower for 8 of 129 structures and as much higher for 1 (by at most 1.2 eV, or 11% of that one's binding against free atoms). It found 6 forms that the first hadn't, and missed 3. With a denser mesh (and a metal one layer thicker) or a wider sheet, the binding per atom of 12 clusters of four against free atoms moved by at most 0.09 eV (2%). Heaped less flat moved by at most 0.11 eV (10% of its mean size), but for one case whose new search missed the lowest heap, by 2.0 eV.", "energies_eV": {"heaped less flat, for the whole cluster (positive if flat is lower)": {"r²SCAN+rVV10": -0.92, "PBEsol": -0.6, "rev-vdW-DF2": -0.67}, "binding per atom, against lone adatoms": {"r²SCAN+rVV10": 1.44}, "binding of the last atom, against a lone adatom": {"r²SCAN+rVV10": 2.03}, "energy per atom over the bulk metal": {"r²SCAN+rVV10": 1.97, "PBEsol": 1.95, "rev-vdW-DF2": 1.94}, "binding per atom, against free atoms": {"r²SCAN+rVV10": 2.91, "PBEsol": 3.87, "rev-vdW-DF2": 3.44}, "binding against two clusters, of 3 and 2 atoms": {"r²SCAN+rVV10": 2.33, "PBEsol": 2.26, "rev-vdW-DF2": 2.32}}, "agreement_on_the_sign": {"heaped less flat, for the whole cluster (positive if flat is lower)": "all 3 methods agree", "binding per atom, against lone adatoms": "all 3 methods agree"}, "structures_in_r²SCAN+rVV10": {"surface_cell_ang": [[12.27, 0.0], [6.14, 10.63]], "flat": {"shape": "planar", "raised_atoms": 0, "distances_between_neighbours_ang": [2.58, 2.59, 2.6, 2.61, 2.72, 2.87, 2.91], "each_atom's_nearest_in_the_slab_ang": ["C 2.24, C 2.33, C 2.34, C 2.52, C 2.53", "C 2.31, C 2.32, C 2.34, C 2.35, C 2.35, C 2.36", "C 2.29, C 2.34, C 2.34, C 2.36, C 2.36, C 2.38", "C 2.34, C 2.34, C 2.35, C 2.35, C 2.37, C 2.37", "C 2.33, C 2.35, C 2.36, C 2.37, C 2.41, C 2.43"], "heights_over_the_clean_slab's_highest_atom_but_H_ang": [2.08, 1.89, 1.91, 1.93, 1.95], "largest_move_of_a_slab_atom_but_H_ang": 0.16, "bader_charge_e": 3.21, "atoms'_Hirshfeld_moments_muB": [0.8, 1.2, 1.0, -0.8, 1.1], "moment_of_the_cell_muB": 3.8, "work_function_eV": 3.63, "binding_within_the_cluster_lifted_off_and_frozen_eV": 7.83, "binding_of_that_frozen_cluster_to_the_slab_eV": 5.8, "distance_to_its_periodic_image_ang": 7.1, "atoms_from_its_middle_ang": ["Ti 0.01 -1.13 0.13", "Ti 2.59 -0.89 -0.06", "Ti -2.55 -0.88 -0.05", "Ti -1.31 1.41 -0.02", "Ti 1.27 1.49 0.00"], "nearest_slab_atoms_ang": ["C 0.01 -2.27 -1.80", "C -1.24 -1.55 -1.79", "C 1.24 -1.55 -1.82", "C 2.48 -2.26 -1.94", "C 1.25 2.74 -1.96", "C -2.48 -2.26 -1.93", "C -2.47 2.03 -1.96", "C -1.24 -0.11 -1.83", "C -2.48 0.60 -1.89", "C 1.25 -0.12 -1.82", "C 0.00 2.04 -1.89", "C -1.24 2.74 -1.96", "C 0.01 0.61 -1.80", "C 2.48 0.60 -1.88", "C 3.71 -0.12 -1.98", "C 3.70 -1.54 -2.04", "C -3.71 -0.12 -1.96", "C 2.47 2.03 -1.96", "C -3.69 -1.54 -2.02", "C 0.00 -3.68 -1.86", "C 1.23 4.16 -1.99", "C -3.70 2.73 -1.97", "C 4.93 -2.25 -2.05", "C 3.70 2.73 -1.97", "C 2.46 -3.68 -1.95", "C -1.23 4.16 -1.99", "C 4.93 0.60 -2.00", "C -2.46 -3.68 -1.95", "C -4.92 -2.25 -2.04"]}, "heaped": {"shape": "three-dimensional", "raised_atoms": 1, "distances_between_neighbours_ang": [2.45, 2.57, 2.57, 2.62, 2.62, 2.64, 2.75, 3.1, 3.11], "each_atom's_nearest_in_the_slab_ang": ["C 2.36, C 2.36, C 2.37, C 2.37, C 2.46, C 2.46", "C 2.32, C 2.33, C 2.34, C 2.35, C 2.37, C 2.39", "C 2.35, C 2.35, C 2.36, C 2.36, C 2.37, C 2.37", "C 2.32, C 2.33, C 2.34, C 2.35, C 2.37, C 2.39", "C 4.05"], "heights_over_the_clean_slab's_highest_atom_but_H_ang": [2.02, 1.93, 1.94, 1.93, 4.12], "largest_move_of_a_slab_atom_but_H_ang": 0.16, "bader_charge_e": 2.71, "atoms'_Hirshfeld_moments_muB": [1.1, 1.2, -0.1, 1.2, 2.2], "moment_of_the_cell_muB": 5.7, "work_function_eV": 2.89, "binding_within_the_cluster_lifted_off_and_frozen_eV": 9.5, "binding_of_that_frozen_cluster_to_the_slab_eV": 5.04, "distance_to_its_periodic_image_ang": 8.7, "atoms_from_its_middle_ang": ["Ti 0.69 1.19 -0.37", "Ti -1.93 1.05 -0.46", "Ti -0.69 -1.19 -0.45", "Ti 1.88 -1.14 -0.46", "Ti 0.05 0.09 1.73"], "nearest_slab_atoms_ang": ["C 1.86 0.35 -2.23", "C -0.63 1.78 -2.23", "C 0.61 -0.38 -2.26", "C -0.64 0.34 -2.26", "C -1.88 -0.38 -2.30", "C 0.61 -1.81 -2.30", "C -3.11 0.35 -2.36", "C 1.85 -2.52 -2.37", "C -0.64 -2.52 -2.40", "C -1.86 -1.81 -2.40", "C 3.09 -0.38 -2.35", "C 0.62 2.49 -2.35", "C 1.84 1.78 -2.35", "C -1.87 2.49 -2.35", "C 3.08 -1.79 -2.42", "C -3.09 1.77 -2.42", "C -0.63 -3.93 -2.42", "C -3.10 -2.51 -2.42", "C 0.61 3.90 -2.39", "C 3.07 2.48 -2.39", "C -4.32 -0.37 -2.40", "C 1.84 -3.93 -2.40"]}}, "lone_adatom": {"binding_against_the_free_atom_eV": {"r²SCAN+rVV10": 1.47}, "in_r²SCAN+rVV10": {"each_atom's_nearest_in_the_slab_ang": ["C 2.36, C 2.36, C 2.36, C 2.36, C 2.36, C 2.36"], "heights_over_the_clean_slab's_highest_atom_but_H_ang": [1.86], "largest_move_of_a_slab_atom_but_H_ang": 0.02, "bader_charge_e": 0.83, "atoms'_Hirshfeld_moments_muB": [2.6], "moment_of_the_cell_muB": 3.2, "work_function_eV": 3.53}}, "free_atom's_unpaired_electrons": {"r²SCAN+rVV10": 4.0, "PBEsol": 4.0, "rev-vdW-DF2": 3.5, "r²SCAN+rVV10 in VASP": 4.0}, "bulk_metal_cohesive_energy_eV": {"r²SCAN+rVV10": 4.87, "PBEsol": 5.82, "rev-vdW-DF2": 5.38}, "clean_slab_in_r²SCAN+rVV10": {"work_function_eV": 4.27}, "other_runs": "Those of the lone adatom, the clean slab and the other references are in this pair's record of two atoms, and each smaller cluster's in its own.", "run_times": ["relaxations with a learned potential, and not DFT, 5 runs (55 atoms): 1 to 18 s each on one shared H100.", "search for a cluster's structures on the learned potential PET-MAD-S v1.6.0 (55 atoms): 209 s on 8 vCPUs (AMD EPYC).", "search for a cluster's structures on the learned potential PET-OMat-S v1.0.0 (55 atoms): 250 s on 8 vCPUs (AMD EPYC).", "r²SCAN+rVV10 points of a first look at a cluster, in our DFT code, 13 runs (55 atoms): 89 to 312 s each on 8 vCPUs (AMD EPYC).", "r²SCAN+rVV10 points of a first look at a cluster (first steps chosen on PET-MAD-S v1.6.0, corrected to them), in our DFT code, 5 runs (55 atoms): 123 to 386 s each on 8 vCPUs (AMD EPYC).", "r²SCAN+rVV10 points of a first look at a cluster (first steps chosen on PET-OMat-S v1.0.0, corrected to them), in our DFT code, 5 runs (55 atoms): 133 to 188 s each on 8 vCPUs (AMD EPYC).", "r²SCAN+rVV10 points that relax a cluster, in our DFT code, 3 runs (55 atoms): 242 to 632 s each on 8 vCPUs (AMD EPYC).", "r²SCAN+rVV10 points that relax a cluster (first steps chosen on PET-MAD-S v1.6.0, corrected to them), in our DFT code, 2 runs (55 atoms): 176 to 263 s each on 8 vCPUs (AMD EPYC).", "r²SCAN+rVV10 points that relax a cluster (first steps chosen on PET-OMat-S v1.0.0, corrected to them), in our DFT code, 2 runs (55 atoms): 201 to 492 s each on 8 vCPUs (AMD EPYC).", "r²SCAN+rVV10 points that relax a cluster, with the search for lower states, in our DFT code (55 atoms): 800 s on 16 vCPUs (AMD EPYC).", "r²SCAN+rVV10 points that relax a cluster, with the search for lower states (first steps chosen on PET-MAD-S v1.6.0, corrected to them), in our DFT code (55 atoms): 1,411 s on 16 vCPUs (AMD EPYC).", "PBEsol points that relax a cluster, with the search for lower states, in our DFT code, 2 runs (55 atoms): 208 to 1,057 s each on 16 vCPUs (AMD EPYC).", "rev-vdW-DF2 points that relax a cluster, with the search for lower states, in our DFT code, 2 runs (55 atoms): 231 to 1,169 s each on 16 vCPUs (AMD EPYC).", "r²SCAN+rVV10 single points of a cluster lifted off its slab, with the search for lower states, in our DFT code, 2 runs (5 atoms): 734 to 751 s each on 8 vCPUs (AMD EPYC).", "PBEsol points that relax a cluster, with the search for lower states (first steps chosen on PET-MAD-S v1.6.0, corrected to them), in our DFT code (55 atoms): 245 s on 16 vCPUs (AMD EPYC).", "rev-vdW-DF2 points that relax a cluster, with the search for lower states (first steps chosen on PET-MAD-S v1.6.0, corrected to them), in our DFT code (55 atoms): 350 s on 16 vCPUs (AMD EPYC)."]}